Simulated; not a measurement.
{"property": "segregation of a dopant, solute or vacancy to a planar fault", "host": "AlP", "host_structure": "zinc-blende", "fault": "intrinsic stacking fault on (1 1 1)", "guest": "Y on a site of Al, neutral", "series": ["Guests on sites of Al at the intrinsic stacking fault on (1 1 1) in zinc-blende AlP"], "definition": "A segregation energy is that of the cell with the guest at a site, less that with it at the reference, 12.3 Å from the fault's middle. A negative one means that the fault binds the guest. The record is for this charge alone, which needn't be the stable one.", "method": "r²SCAN in VASP 6.6.1, with plane waves and PAW, in a fixed periodic cell of 192 sites, in which the faults lie 25 Å apart and the guest 13.4 Å from its images. The learned potential PET-MAD, which knows no charge, relaxed 24 starts, with the guest or its neighbours pushed off each site. r²SCAN relaxed every atom, from each ideal site, shaken and without symmetry. It took the PAW files P, Al and Y_sv, and our own optimiser moved the atoms. Any Bader charges are critic2's, on VASP's grid, and any moments are within the PAW spheres. The plane waves had a cutoff of 350 eV, with Gaussian smearing of 0.01 eV, and energies are taken to zero width. The k-mesh was 2×2×1, shifted off Γ. Each final structure was run with and without spin, unless it had closed shells and a gap of over 0.4 eV, and the lower state kept. HSE06 and PBEsol repeated the main sites as single points on r²SCAN's structures, at 350 and 350 eV. The structures were scaled by 1.000 for PBEsol, which brings the pure host to that functional's own volume. HSE06 began from r²SCAN's spin, at the one k-point (¼, ¼, ¼) and with a coarser grid for the orbitals, and its energies add r²SCAN's change from those to its own mesh and grid. There is no spin–orbit coupling, and no vibration or temperature. Neighbours are listed out to 2.89 Å, or to 1.22 times the nearest one's distance if that is more. The clean fault's and the perfect crystal's values are from smaller cells, with their own meshes and cutoffs.", "known_errors": "No segregation energy has been checked against a measurement. Wider or longer cells moved ten guests' energies by 0.003 eV (3%) on average, and at most by 0.019. A search with about three times the starts, and harder shakes, changed one of 32 cases drawn at random by over 0.01 eV: an interstitial H, by 0.08. None of those guests had a lone pair. Any checks and tests that are quoted were made in another program, our DFT code, on like cells. On 33 cases in semiconductors, the two programs' segregation energies differed on average by 0.005 eV (2%) in r²SCAN and 0.004 (2%) in HSE06, and at most by 0.04 of 1.5 eV.", "segregation_energy_on_the_site_nearest_the_fault's_middle_eV": {"r2SCAN": -0.161, "HSE06": -0.15, "PBEsol": -0.137}, "agreement": "The methods agree on the sign. They span 0.024, or 16% of their mean size.", "sites": [{"height_ang": 0.4, "segregation_energy_eV": {"r2SCAN": -0.161, "HSE06": -0.15, "PBEsol": -0.137}, "r2SCAN": {"without_the_guest": {"stacking": "hexagonal", "neighbours_ang": "3 P at 2.371, 1 P at 2.377"}, "neighbours_ang": "3 P at 2.647, 1 P at 2.679", "move_off_the_site_ang": 0.14, "bader_charge_e": 1.8, "gap_on_a_mesh_that_misses_the_band_edges_eV": 2.23}}, {"height_ang": -2.77, "segregation_energy_eV": {"r2SCAN": -0.035, "HSE06": -0.037, "PBEsol": -0.032}, "r2SCAN": {"without_the_guest": {"stacking": "hexagonal", "neighbours_ang": "3 P at 2.371, 1 P at 2.377"}, "neighbours_ang": "4 P at 2.643", "move_off_the_site_ang": 0.01, "bader_charge_e": 1.8, "gap_on_a_mesh_that_misses_the_band_edges_eV": 2.24}}, {"height_ang": 3.56, "segregation_energy_eV": {"r2SCAN": -0.133}, "r2SCAN": {"without_the_guest": {"stacking": "cubic", "neighbours_ang": "4 P at 2.369"}, "neighbours_ang": "3 P at 2.645, 1 P at 2.681", "move_off_the_site_ang": 0.14, "bader_charge_e": 1.8, "gap_on_a_mesh_that_misses_the_band_edges_eV": 2.22}}, {"height_ang": -5.94, "segregation_energy_eV": {"r2SCAN": 0.001}, "r2SCAN": {"without_the_guest": {"stacking": "cubic", "neighbours_ang": "4 P at 2.369"}, "neighbours_ang": "4 P at 2.643", "move_off_the_site_ang": 0.01, "bader_charge_e": 1.8, "gap_on_a_mesh_that_misses_the_band_edges_eV": 2.22}}, {"height_ang": 9.88, "segregation_energy_eV": {"r2SCAN": -0.001}, "r2SCAN": {"without_the_guest": {"stacking": "cubic", "neighbours_ang": "4 P at 2.369"}, "neighbours_ang": "4 P at 2.644", "move_off_the_site_ang": 0.02, "bader_charge_e": 1.8, "gap_on_a_mesh_that_misses_the_band_edges_eV": 2.21}}, {"height_ang": -12.26, "role": "the reference", "stands_at_eV": 0.0, "r2SCAN": {"without_the_guest": {"stacking": "cubic", "neighbours_ang": "4 P at 2.369"}, "neighbours_ang": "4 P at 2.644", "move_off_the_site_ang": 0.02, "bader_charge_e": 1.8, "gap_on_a_mesh_that_misses_the_band_edges_eV": 2.21}}], "change_in_the_fault's_energy_for_each_percent_of_those_sites_mJ_per_m2": {"about": "It's an estimate for dilute guests spread at random, with no segregation. One part sums the energies on the 4 atomic planes of Al nearest the fault, and is uncertain by about 0.2, from the reference alone. The other is from the fault's own stress, as each per cent changes the lattice by +0.146%, taken as alike along all axes.", "r2SCAN": -3.4, "its_parts": {"from_the_sites": -4.1, "from_the_lattice": 0.7}}, "relaxation_volume_at_the_reference_from_the_cell's_pressure_r2SCAN_ang3": 18.0, "clean_fault_r2SCAN": {"energy_mJ_per_m2": 22.9, "expansion_along_the_normal_ang": 0.022, "volume_for_each_site_ang3": 20.5}, "perfect_crystal_r2SCAN": {"space_group": "F-43m (216)", "unstrained_cell_to_which_the_indices_refer": {"a_ang": 5.472, "b_ang": 5.472, "c_ang": 5.472, "alpha": 90.0, "beta": 90.0, "gamma": 90.0}, "bulk_modulus_at_fixed_shape_and_sites_GPa": 91, "unstrained_gap_on_its_own_denser_mesh_eV": 1.92}, "structures_r2SCAN": {"about": "The atoms are those nearest the guest, in Å from it, with z along the fault's normal.", "cell_ang": [[11.608, -6.702, 0.0], [0.0, 13.404, 0.0], [0.0, 0.0, 25.297]], "at_a_height_of_0.4_ang": ["Y 0.000 0.000 0.000", "P -2.195 -1.271 -0.756", "P 2.200 -1.266 -0.752", "P 0.007 2.538 -0.753", "P 0.006 0.000 2.679", "P 0.006 0.000 -3.764", "Al -1.984 -1.148 -3.084", "Al 0.006 2.297 -3.082", "Al 1.995 -1.148 -3.081", "Al -3.944 -0.009 0.138", "Al -1.961 3.425 0.138", "Al -1.977 -3.417 0.139", "Al 1.988 -3.414 0.139", "Al 1.974 3.425 0.139", "Al 3.954 -0.009 0.139", "Al -1.946 -1.127 3.339", "Al 0.006 2.254 3.340", "Al 1.958 -1.127 3.340"], "at_the_reference": ["Y 0.000 0.000 0.000", "P 2.150 1.241 -0.907", "P 0.000 -2.483 -0.907", "P -2.150 1.241 -0.907", "P 0.000 0.000 2.646", "Al 1.967 -1.136 3.211", "Al -3.933 0.007 -0.025", "Al 0.001 2.271 3.211", "Al -1.973 3.402 -0.025", "Al 1.975 3.402 -0.025", "Al 3.933 0.008 -0.024", "Al -1.967 -1.137 3.211", "Al -1.959 -3.411 -0.025", "Al 1.960 -3.411 -0.025", "Al 0.000 -2.279 -3.241", "Al -1.974 1.140 -3.241", "Al 1.974 1.140 -3.242"]}, "run_times": ["r²SCAN relaxation of the perfect crystal, in VASP (2 atoms): 87 s on 16 vCPUs (Intel Xeon).", "r²SCAN relaxation of a fault, with single points of it and of the perfect crystal, in VASP (16 atoms): 332 s on 32 vCPUs (AMD EPYC).", "a search of a guest's sites and forms on the learned potential PET-MAD (192 atoms): 118 s on 16 vCPUs (AMD EPYC).", "r²SCAN runs of the wide cell without a guest, in VASP, 2 runs (192 atoms): 562 to 2,170 s each on 32 vCPUs (AMD EPYC).", "r²SCAN relaxation and single point of a guest at one site, in VASP, 6 runs (192 atoms): 1,315 to 2,570 s each on 32 vCPUs (AMD EPYC, Intel Xeon).", "HSE06 single points on r²SCAN's structures, in VASP, 3 runs (192 atoms): 821 to 1,710 s each on 32 vCPUs (AMD EPYC, Intel Xeon).", "PBEsol search for the perfect crystal's volume, in VASP (2 atoms): 7 s on 16 vCPUs (Intel Xeon).", "PBEsol single points on r²SCAN's structures, in VASP, 3 runs (192 atoms): 187 to 249 s each on 32 vCPUs (AMD EPYC)."]}